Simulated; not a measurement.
{"material": "P-3m1 SnSe₂(0001) on Fddd BaAu₂P₄(011)", "family": "junctions of semiconductors and insulators", "design": {"substrate": "BaAu2P4", "film": "SnSe2", "fit": 1}, "method": "One abrupt interface between two stoichiometric slabs in vacuum, at 0 K, with the film strained to the substrate. Indices are on the axes of each space group's standard setting. Each crystal was relaxed beforehand in r²SCAN+rVV10 in VASP. The learned potential PET-MAD ranked its faces and endings, and with D3 chose the arrangement, and but for magnetic metals and some other magnets set the film's thinning and inner displacements and each slab's far face, which DFT holds as they are. r²SCAN+rVV10 in our DFT code (PAW, 480 eV, dipole correction) relaxed up to 6 Å on each side of the interface, and the same atoms of each slab alone, for up to three pairs of endings. The values are those of the pair with the highest work of separation less the cost of its two cuts, which is the potential's less what the bare slabs gain in DFT. Band edges are those of the unstrained bulk crystals in HSE06, plus any spin–orbit shift from r²SCAN in VASP, lined up by the atoms' potentials in each slab's middle, and followed to the interface along any field there.", "check_against_measurements": {"summary": "The valence offsets were compared with published measurements on 103 pairs, whatever face was measured, and the conduction offsets on 40, many of them derived from measured gaps. They were 0.91 and 0.93 eV off (root mean square). Half of the valence offsets were within 0.38 eV, but 19 missed by over 1 eV, and the worst by 3.9 eV. Sorted afterwards, those with a face that is said to be made neutral by a partly filled plane, or with a warning of a field, did no better than predicting no change, and those with a gap of over 6 eV were about 1.2 eV off. The work and the dipole are unchecked. About a fifth of the library was added after this comparison: most of its magnets, ordered alloys and semimetals, every crystal of over 24 atoms, and those with Pr, Nd or a noble gas.", "properties": {"valence offset": {"bar": "missed, with a mean error in a change of 0.92 eV, against a bar of 0.35 and 1.76 for predicting no change", "least_change_taken_as_resolved": "0.95 eV"}, "conduction offset": {"bar": "missed, with a mean error in a change of 0.70 eV, against a bar of 0.35 and 1.42 for predicting no change", "least_change_taken_as_resolved": "0.95 eV"}}}, "known_limit": "Our DFT code often warns that a k-mesh, which is shifted off Γ, lacks the crystal's symmetry. For 107 bulk crystals with that warning, the HSE06 gaps were within 0.1 eV of VASP's. Its effect on the slabs is untested.", "warnings": ["Nothing tests how far the two crystals would react in time, or whether this interface could be grown. Other faces, endings or oxygen contents can give very different values."], "caution": "Some of these results are doubtful; see the notes after them.", "substrate": {"formula": "BaAu2P4", "space_group": "Fddd", "lattice_lengths_A": [6.518, 8.895, 21.862], "face": "(011)", "cells_in_the_ending": 1, "outer_planes_before_relaxing": "Au₂P₂, P₂ at 1.3 Å, Ba₂ at 1.6 Å, P₂ at 1.9 Å", "on_the_relaxed_bare_face": "each element's outermost atom lies at a depth of 0.0 Å for P, 0.3 Å for Au and 1.6 Å for Ba", "hse06_gap_eV": 0.77, "r2scan_rvv10_gap_without_spin_orbit_coupling_eV": 0.48, "spin_orbit_coupling_included": true, "bare_ionisation_energy_eV": 5.07, "bare_electron_affinity_eV": 4.3}, "film": {"formula": "SnSe2", "space_group": "P-3m1", "lattice_lengths_A": [3.835, 3.835, 6.22], "face": "(0001)", "cells_in_the_ending": 1, "outer_planes_before_relaxing": "Se, Sn at 1.6 Å", "on_the_relaxed_bare_face": "each element's outermost atom lies at a depth of 0.0 Å for Se and 1.6 Å for Sn", "note": "The lattice lengths are the unstrained crystal's, and the bare levels the strained film's.", "hse06_gap_eV": 1.27, "r2scan_rvv10_gap_without_spin_orbit_coupling_eV": 0.89, "spin_orbit_coupling_included": true, "bare_ionisation_energy_eV": 6.46, "bare_electron_affinity_eV": 5.19}, "fit": "6 cells of SnSe₂(0001) on 1 of BaAu₂P₄(011), with [1-100] along [100], in 76.9 Å² and 156 atoms; the film is strained by +2.6% and −1.9% in the plane and −0.2% along its normal", "values": {"valence_offset_eV": -1.01, "conduction_offset_eV": -0.51, "work_of_separation_J_per_m2": 0.61, "shortest_distance_across_A": 2.31, "interface_dipole_eV": 0.38, "alignment": "staggered (type II), with the lower conduction edge in SnSe₂ and the higher valence edge in BaAu₂P₄"}, "standard_errors": {"valence_offset_eV": 0.2, "conduction_offset_eV": 0.2, "interface_dipole_eV": 0.2}, "definitions": {"valence_offset_eV": "The film's valence edge less the substrate's.", "conduction_offset_eV": "The film's conduction edge less the substrate's.", "work_of_separation_J_per_m2": "The energy to part the interface into two relaxed slabs, with the film still strained.", "shortest_distance_across_A": "The shortest distance between an atom of the substrate and one of the film.", "interface_dipole_eV": "How far joining raises the film's levels against the substrate's, from where a common vacuum level puts them.", "standard_errors": "Rough allowances for tied endings, a field in a slab, charge in r²SCAN's bands or a semimetal's gap on the k-mesh. They aren't statistical, and leave out the method's own error."}, "search": ["the learned potential PET-MAD, with D3's dispersion, relaxed 32 placings, and has a work of separation of 0.59 J/m² for this one", "BaAu₂P₄ ends, before relaxing and in one cell of its face, in Au₂P₂, P₂ at 1.3 Å, Ba₂ at 1.6 Å, P₂ at 1.9 Å", "SnSe₂ ends, before relaxing and in one cell of its face, in Se, Sn at 1.6 Å"], "other_endings": [], "bonding": "shortest distance across 2.31 Å (Se–P, the film's atom first); contacts within 1.17 times their covalent radii and 0.7 Å of both atoms' shortest: Se–P 3.9 per nm² at 2.31–2.32 Å, Se–Au 3.9 per nm² at 2.47–2.96 Å, Se–Ba 1.3 per nm² at 3.60 Å", "structure": {"cell_A": [[6.518, 0.0, 0.0], [0.0, 11.801, 0.0], [0.0, 0.0, 60.48]], "symbols": "P P Au Au P P Ba Ba P P Au Au P P P P Au Au P P Ba Ba P P Au Au P P P P Au Au P P Ba Ba P P Au Au P P P P Au Au P P Ba Ba P P Au Au P P P P Au Au P P Ba Ba P P Au Au P P P P Au Au P P Ba Ba P P Au Au P P Se Sn Se Se Sn Se Se Sn Se Se Sn Se Se Sn Se Se Sn Se Se Sn Se Se Sn Se Se Sn Se Se Sn Se Se Sn Se Se Sn Se Se Sn Se Se Sn Se Se Sn Se Se Sn Se Se Sn Se Se Sn Se Se Sn Se Se Sn Se Se Sn Se Se Sn Se Se Sn Se Se Sn Se", "substrate_atoms": 84, "positions_from_the_learned_potential_A": [[2.77, 2.23, 6.56], [5.36, 8.13, 6.59], [3.52, 6.73, 6.87], [4.62, 0.84, 6.87], [0.16, 11.74, 7.67], [1.46, 5.84, 7.68], [5.12, 4.1, 8.1], [3.01, 10.01, 8.09], [1.22, 1.88, 8.05], [0.42, 7.78, 8.05], [5.0, 7.4, 9.37], [3.14, 1.5, 9.38], [6.05, 11.2, 9.7], [2.1, 5.3, 9.7], [5.17, 1.25, 10.57], [2.98, 7.15, 10.57], [0.03, 5.11, 10.87], [1.6, 11.01, 10.87], [3.66, 10.35, 11.9], [4.49, 4.45, 11.9], [1.63, 2.48, 12.21], [0.0, 8.38, 12.21], [4.49, 0.51, 12.51], [3.66, 6.41, 12.51], [1.63, 5.79, 13.55], [0.0, 11.69, 13.55], [2.86, 9.58, 13.8], [5.28, 3.68, 13.8], [2.03, 11.4, 14.73], [6.12, 5.5, 14.73], [3.26, 3.39, 14.98], [4.89, 9.29, 14.98], [0.4, 8.67, 16.02], [1.23, 2.77, 16.02], [4.89, 0.8, 16.33], [3.26, 6.7, 16.33], [1.23, 10.63, 16.63], [0.4, 4.73, 16.63], [4.89, 4.11, 17.67], [3.26, 10.01, 17.67], [6.12, 7.9, 17.92], [2.03, 2.0, 17.92], [5.28, 9.73, 18.85], [2.86, 3.83, 18.85], [6.52, 1.72, 19.1], [1.63, 7.62, 19.1], [3.66, 7.0, 20.14], [4.49, 1.1, 20.14], [1.63, 10.93, 20.45], [0.0, 5.03, 20.45], [4.49, 8.96, 20.75], [3.66, 3.06, 20.75], [1.63, 2.44, 21.79], [0.0, 8.34, 21.79], [2.86, 6.23, 22.04], [5.28, 0.33, 22.04], [2.03, 8.05, 22.97], [6.12, 2.15, 22.97], [3.26, 0.04, 23.22], [4.89, 5.94, 23.22], [0.4, 5.32, 24.26], [1.23, 11.22, 24.26], [4.89, 9.25, 24.57], [3.26, 3.35, 24.57], [1.23, 7.28, 24.87], [0.4, 1.38, 24.87], [4.89, 0.76, 25.93], [3.24, 6.65, 25.96], [6.18, 4.53, 26.16], [1.99, 10.42, 26.16], [5.31, 6.34, 27.07], [2.84, 0.45, 27.05], [0.01, 10.11, 27.41], [1.69, 4.26, 27.34], [3.64, 3.77, 28.6], [4.49, 9.62, 28.49], [1.77, 7.57, 28.95], [6.34, 1.54, 28.98], [4.7, 5.66, 29.06], [3.59, 11.58, 28.97], [1.8, 10.93, 30.29], [0.25, 4.76, 29.93], [2.26, 3.49, 30.28], [5.3, 8.99, 30.44], [2.03, 10.8, 53.92], [0.95, 8.83, 52.35], [3.11, 8.83, 50.78], [2.04, 10.79, 47.76], [0.95, 8.82, 46.19], [3.13, 8.82, 44.62], [2.04, 10.79, 41.55], [0.95, 8.82, 39.98], [3.13, 8.82, 38.4], [2.05, 10.76, 35.58], [1.04, 8.75, 33.82], [3.33, 8.77, 31.62], [2.03, 2.93, 53.92], [0.95, 0.97, 52.35], [3.11, 0.96, 50.78], [2.04, 2.92, 47.76], [0.95, 0.96, 46.19], [3.13, 0.96, 44.62], [2.04, 2.92, 41.55], [0.95, 0.96, 39.98], [3.13, 0.96, 38.4], [2.16, 3.02, 35.53], [1.12, 1.03, 34.25], [3.0, 0.9, 32.37], [5.29, 0.97, 53.92], [4.2, 10.8, 52.35], [6.37, 10.8, 50.78], [5.3, 0.96, 47.76], [4.21, 10.79, 46.19], [6.39, 10.79, 44.62], [5.3, 0.96, 41.55], [4.21, 10.79, 39.98], [6.39, 10.79, 38.4], [5.33, 0.88, 35.55], [4.21, 10.74, 33.99], [6.11, 10.9, 31.42], [2.03, 6.87, 53.92], [0.95, 4.9, 52.35], [3.11, 4.9, 50.78], [2.04, 6.86, 47.76], [0.95, 4.89, 46.19], [3.13, 4.89, 44.62], [2.04, 6.86, 41.55], [0.95, 4.89, 39.98], [3.13, 4.89, 38.4], [2.1, 6.77, 35.39], [1.05, 4.88, 33.85], [3.28, 4.59, 32.06], [5.29, 4.9, 53.92], [4.2, 2.93, 52.35], [6.37, 2.93, 50.78], [5.3, 4.89, 47.76], [4.21, 2.92, 46.19], [6.39, 2.92, 44.62], [5.3, 4.89, 41.55], [4.21, 2.92, 39.98], [6.39, 2.92, 38.4], [5.36, 4.78, 35.33], [4.31, 2.77, 33.9], [6.42, 2.54, 32.35], [5.29, 8.83, 53.92], [4.2, 6.87, 52.35], [6.37, 6.86, 50.78], [5.3, 8.82, 47.76], [4.21, 6.86, 46.19], [6.39, 6.86, 44.62], [5.3, 8.82, 41.55], [4.21, 6.86, 39.98], [6.39, 6.86, 38.4], [5.37, 8.68, 35.41], [4.33, 6.82, 33.76], [0.19, 6.52, 32.02]], "relaxed_positions_A": [[2.77, 2.23, 6.56], [5.36, 8.13, 6.59], [3.52, 6.73, 6.87], [4.62, 0.84, 6.87], [0.16, 11.74, 7.67], [1.46, 5.84, 7.68], [5.12, 4.1, 8.1], [3.01, 10.01, 8.09], [1.22, 1.88, 8.05], [0.42, 7.78, 8.05], [5.0, 7.4, 9.37], [3.14, 1.5, 9.38], [6.05, 11.2, 9.7], [2.1, 5.3, 9.7], [5.17, 1.25, 10.57], [2.98, 7.15, 10.57], [0.03, 5.11, 10.87], [1.6, 11.01, 10.87], [3.66, 10.35, 11.9], [4.49, 4.45, 11.9], [1.63, 2.48, 12.21], [0.0, 8.38, 12.21], [4.49, 0.51, 12.51], [3.66, 6.41, 12.51], [1.63, 5.79, 13.55], [0.0, 11.69, 13.55], [2.86, 9.58, 13.8], [5.28, 3.68, 13.8], [2.03, 11.4, 14.73], [6.12, 5.5, 14.73], [3.26, 3.39, 14.98], [4.89, 9.29, 14.98], [0.4, 8.67, 16.02], [1.23, 2.77, 16.02], [4.89, 0.8, 16.33], [3.26, 6.7, 16.33], [1.23, 10.63, 16.63], [0.4, 4.73, 16.63], [4.89, 4.11, 17.67], [3.26, 10.01, 17.67], [6.12, 7.9, 17.92], [2.03, 2.0, 17.92], [5.28, 9.73, 18.85], [2.86, 3.83, 18.85], [6.52, 1.72, 19.1], [1.63, 7.62, 19.1], [3.66, 7.0, 20.14], [4.49, 1.1, 20.14], [1.63, 10.93, 20.45], [0.0, 5.03, 20.45], [4.49, 8.96, 20.75], [3.66, 3.06, 20.75], [1.63, 2.44, 21.79], [0.0, 8.34, 21.79], [2.86, 6.23, 22.04], [5.28, 0.33, 22.04], [2.03, 8.05, 22.97], [6.12, 2.15, 22.97], [3.26, 0.04, 23.22], [4.89, 5.94, 23.22], [0.4, 5.32, 24.26], [1.23, 11.22, 24.26], [4.89, 9.25, 24.57], [3.26, 3.35, 24.57], [1.23, 7.28, 24.87], [0.4, 1.38, 24.87], [4.88, 0.77, 25.92], [3.26, 6.67, 25.94], [6.18, 4.57, 26.18], [2.0, 10.45, 26.18], [5.35, 6.43, 27.06], [2.82, 0.51, 27.06], [-0.0, 10.18, 27.43], [1.71, 4.32, 27.34], [3.69, 3.83, 28.62], [4.48, 9.69, 28.53], [1.76, 7.63, 28.85], [6.36, 1.64, 28.86], [4.69, 5.78, 29.04], [3.59, 11.66, 28.99], [1.76, 11.03, 30.26], [0.26, 4.88, 29.88], [2.23, 3.58, 30.26], [5.28, 9.02, 30.46], [2.03, 10.75, 54.0], [0.94, 8.78, 52.44], [3.11, 8.78, 50.87], [2.04, 10.74, 47.85], [0.95, 8.77, 46.27], [3.13, 8.77, 44.7], [2.04, 10.74, 41.64], [0.95, 8.77, 40.06], [3.13, 8.77, 38.49], [2.04, 10.73, 35.62], [1.01, 8.74, 33.86], [3.32, 8.71, 31.64], [2.03, 2.88, 54.0], [0.94, 0.91, 52.44], [3.11, 0.91, 50.87], [2.04, 2.87, 47.85], [0.95, 0.9, 46.27], [3.13, 0.9, 44.7], [2.04, 2.87, 41.64], [0.95, 0.9, 40.06], [3.13, 0.9, 38.49], [2.11, 2.97, 35.51], [1.09, 0.96, 34.21], [3.03, 0.86, 32.38], [5.29, 0.91, 54.0], [4.2, 10.75, 52.44], [6.37, 10.75, 50.87], [5.3, 0.9, 47.85], [4.21, 10.74, 46.27], [6.38, 10.74, 44.7], [5.3, 0.9, 41.64], [4.21, 10.74, 40.06], [6.38, 10.74, 38.49], [5.32, 0.85, 35.54], [4.2, 10.67, 34.01], [6.14, 10.91, 31.49], [2.03, 6.81, 54.0], [0.94, 4.85, 52.44], [3.11, 4.84, 50.87], [2.04, 6.8, 47.85], [0.95, 4.84, 46.27], [3.13, 4.84, 44.7], [2.04, 6.8, 41.64], [0.95, 4.84, 40.06], [3.13, 4.84, 38.49], [2.12, 6.71, 35.3], [1.01, 4.78, 33.78], [3.24, 4.58, 32.09], [5.29, 4.85, 54.0], [4.2, 2.88, 52.44], [6.37, 2.88, 50.87], [5.3, 4.84, 47.85], [4.21, 2.87, 46.27], [6.38, 2.87, 44.7], [5.3, 4.84, 41.64], [4.21, 2.87, 40.06], [6.38, 2.87, 38.49], [5.33, 4.78, 35.29], [4.27, 2.72, 33.88], [6.43, 2.58, 32.33], [5.29, 8.78, 54.0], [4.2, 6.81, 52.44], [6.37, 6.81, 50.87], [5.3, 8.77, 47.85], [4.21, 6.8, 46.27], [6.38, 6.8, 44.7], [5.3, 8.77, 41.64], [4.21, 6.8, 40.06], [6.38, 6.8, 38.49], [5.38, 8.61, 35.48], [4.36, 6.86, 33.76], [0.08, 6.54, 32.07]], "largest_force_eV_per_A": 0.069}, "notes_on_the_results": {"warnings": ["Alone, the slab of BaAu₂P₄ has states deep in its gap, as a face that isn't fully reconstructed does. Its bare levels, the dipole and the work may therefore be far from a real surface's, and so may the line-up where the crystals hardly bond.", "In r²SCAN's narrower gaps the two crystals' bands overlap, so charge that passes between them may make the offsets too small.", "The crystals have begun to react or mix, and the values include that. These atoms have lost at least half of their shortest bonds to their own crystal, and are bonded to the other: 1 Se of SnSe₂ (from Sn to P)."]}, "run_times": ["structure search with the learned potential PET-MAD and D3 (156 atoms): 215 s on 16 vCPUs (AMD EPYC).", "r²SCAN+rVV10 potentials and edges of a bulk crystal in our DFT code, 2 runs (3 to 14 atoms): 5 to 11 s each on 16 vCPUs (AMD EPYC, Intel Xeon).", "HSE06 band edges of a bulk crystal in our DFT code, 2 runs (3 to 14 atoms): 6 to 13 s each on 16 vCPUs (AMD EPYC).", "r²SCAN+rVV10 relaxation of a slab in our DFT code, 3 runs (72 to 156 atoms): 87 to 1,136 s each on 16 vCPUs (AMD EPYC, Intel Xeon).", "r²SCAN+rVV10 single point of a slab in our DFT code, 3 runs (72 to 156 atoms): 82 to 313 s each on 16 vCPUs (AMD EPYC)."]}